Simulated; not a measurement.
{"series": "Wet etching of Si(OH)₂F–F, with 3 further water molecules", "what_changes": "the etchant", "about": "These values are gathered from the members' own records, and the series may have further members that aren't given here. A pair of members is compared in the methods that have both. The methods disagree on it if two put it in opposite orders, each by more than any stated margin, and it's otherwise too close to tell if one is within that margin. Signs are counted likewise. A percentage is null where the mean size is within the margin. Agreement between methods doesn't show that they're right.", "quantities": [{"quantity": "the free-energy barrier at 25 °C, in kJ/mol, as the largest rise from the separate reactants, their complex or an intermediate", "methods_and_checks": ["Each cluster is a free molecule, whose name gives the bond that breaks after a dash, or as atoms 1 and 2 of its SMILES, and one step's rate isn't a film's etch rate. The functionals' values are def2-TZVPD single points by PySCF 2.15.1, in SMD water unless another continuum is named, on B3LYP-D4's structures, which a learned potential proposed, and with B3LYP-D4's vibrations. Any CCSD(T) is Psi4 1.11's DLPNO, with MP2's correction to the basis limit and ωB97M-V's solvation. The separate reactants are the cluster alone, and the etchant with its waters, each at 1 mol/L but for water, which is pure. Every method's barrier is along the path whose top is the lowest found by ωB97M-V, though it may start from a minimum beside that path, and every method's highest free energy is on that same path, which needn't be the lowest by the other methods. These calculations missed their check against measurements. ωB97M-V's barriers are 13 kJ/mol (17%) off on average for molecules in water, and order 49 of 53 clearly different pairs rightly, but its differences are about as far off as the measured ones are large. Against films' etch rates it's 27 kJ/mol (30%) off for Si, Ge and their compounds, and 44 (54%) too low for metals' oxides. It orders only 24 of 35 clear pairs of films rightly, and wrongly makes nitride faster than silica in dilute HF, and Ge slower than Si in H₂O₂.", {"for": ["OH⁻", "H₃O⁺ (hydrolysis)", "water, helped by HF"], "about": "Water's own path also runs in such a bath, so a barrier above water's doesn't mean that this etchant slows the step."}, {"for": ["H₃O⁺ (hydrolysis)"], "about": "H₃O⁺ has to stay beside the bond, and one of its own few waters attacks, so its barrier is probably higher than in a bath. "}], "members": [{"member": "water", "note": "Associative.", "ωB97M-V": 46.8, "PBE0-D3(BJ)": 43.9, "r²SCAN-D4": 37.8, "LC-ωPBE-D3(BJ)": 43.9, "CCSD(T)": 59.9, "ωB97M-V in C-PCM": 55.6}, {"member": "OH⁻", "note": "Associative.", "ωB97M-V": 54.1, "PBE0-D3(BJ)": 56.5, "r²SCAN-D4": 49.3, "LC-ωPBE-D3(BJ)": 55.5, "CCSD(T)": 58.5, "ωB97M-V in C-PCM": 51.4}, {"member": "H₃O⁺ (hydrolysis)", "note": "Associative.", "PBE0-D3(BJ)": 88.8, "r²SCAN-D4": 80.3, "LC-ωPBE-D3(BJ)": 91.5, "CCSD(T)": 102.1, "ωB97M-V in C-PCM": 115.5}, {"member": "water, helped by HF", "note": "Associative.", "ωB97M-V": 57.2, "PBE0-D3(BJ)": 57.2, "r²SCAN-D4": 50.2, "LC-ωPBE-D3(BJ)": 56.0, "CCSD(T)": 70.7, "ωB97M-V in C-PCM": 70.5}]}, {"quantity": "the path's highest free energy above the separate reactants at 25 °C, in kJ/mol", "methods_and_checks": ["Each cluster is a free molecule, whose name gives the bond that breaks after a dash, or as atoms 1 and 2 of its SMILES, and one step's rate isn't a film's etch rate. The functionals' values are def2-TZVPD single points by PySCF 2.15.1, in SMD water unless another continuum is named, on B3LYP-D4's structures, which a learned potential proposed, and with B3LYP-D4's vibrations. Any CCSD(T) is Psi4 1.11's DLPNO, with MP2's correction to the basis limit and ωB97M-V's solvation. The separate reactants are the cluster alone, and the etchant with its waters, each at 1 mol/L but for water, which is pure. Every method's barrier is along the path whose top is the lowest found by ωB97M-V, though it may start from a minimum beside that path, and every method's highest free energy is on that same path, which needn't be the lowest by the other methods. These calculations missed their check against measurements. ωB97M-V's barriers are 13 kJ/mol (17%) off on average for molecules in water, and order 49 of 53 clearly different pairs rightly, but its differences are about as far off as the measured ones are large. Against films' etch rates it's 27 kJ/mol (30%) off for Si, Ge and their compounds, and 44 (54%) too low for metals' oxides. It orders only 24 of 35 clear pairs of films rightly, and wrongly makes nitride faster than silica in dilute HF, and Ge slower than Si in H₂O₂.", {"for": ["OH⁻", "H₃O⁺ (hydrolysis)", "water, helped by HF"], "about": "Water's own path also runs in such a bath, so a barrier above water's doesn't mean that this etchant slows the step."}, {"for": ["H₃O⁺ (hydrolysis)"], "about": "H₃O⁺ has to stay beside the bond, and one of its own few waters attacks, so its barrier is probably higher than in a bath. "}], "members": [{"member": "water", "ωB97M-V": 46.8, "PBE0-D3(BJ)": 43.9, "r²SCAN-D4": 37.1, "LC-ωPBE-D3(BJ)": 43.9, "CCSD(T)": 59.9, "ωB97M-V in C-PCM": 55.6}, {"member": "OH⁻", "ωB97M-V": 18.1, "PBE0-D3(BJ)": 18.7, "r²SCAN-D4": 9.4, "LC-ωPBE-D3(BJ)": 24.5, "CCSD(T)": 23.6, "ωB97M-V in C-PCM": 9.4}, {"member": "H₃O⁺ (hydrolysis)", "PBE0-D3(BJ)": 88.8, "r²SCAN-D4": 80.3, "LC-ωPBE-D3(BJ)": 91.5, "CCSD(T)": 102.1, "ωB97M-V in C-PCM": 115.5}, {"member": "water, helped by HF", "ωB97M-V": 57.2, "PBE0-D3(BJ)": 57.2, "r²SCAN-D4": 47.5, "LC-ωPBE-D3(BJ)": 56.0, "CCSD(T)": 70.7, "ωB97M-V in C-PCM": 70.5}]}]}